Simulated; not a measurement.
{"series": "Core-level shifts of the host's atoms around a guest on a site of As in zinc-blende AlAs", "what_changes": "the guest and the charge, and with them at times the shape or the kind of site", "about": "These values are gathered from the members' own records, and the series may have further members that aren't given here. A pair of members is compared in the methods that have both. The methods disagree on it if two put it in opposite orders, each by more than any stated margin, and it's otherwise too close to tell if one is within that margin. Signs are counted likewise. A percentage is null where the mean size is within the margin. Agreement between methods doesn't show that they're right.", "quantities": [{"quantity": "the Al 2p shift of the defect's own Al, or else of the one whose bonds it changes most, or if our count of bonds finds none, of the one within 5.5 Å that has the largest initial-state shift, against its own site in the perfect crystal (or, if it's on none, the mean of the sites), in eV", "methods_and_checks": ["Each is a ΔSCF shift in VASP, with a whole core hole, on r²SCAN's structure in a cell of 216 sites, and is positive for a higher binding energy. A small v is a vacancy. This method missed its lab check: r²SCAN's shifts of hosts' atoms were a mean 56% off those measured for the same bonds at surfaces, at interfaces and in films, mostly too large at charged defects and too small at neutral ones, and its shifts of guests were 89% off. That of Si–H in silicon had the wrong sign, and no metal's line was checked. In our tests on a few gas molecules, the frozen core of this PAW file for Al put two Al 2p shifts a mean 0.15 eV (12%) off all-electron ΔSCF's in PySCF. With one k-point, atoms that should be alike beside a deep defect in silicon can differ in their places and shifts, and the most shifted of them is the one given. This host has shown the same error."], "members": [{"member": "C_As(-1)", "note": "The Al is on or near a site of its own, 2.0 Å from the nearest part of the defect, and has 1 C at 2.01 Å and 3 As at 2.53 Å.", "r²SCAN": -0.28, "HSE06": -0.27, "PBEsol": -0.26}, {"member": "O_As(+1)", "note": "The Al is on or near a site of its own, 1.9 Å from the nearest part of the defect, and has 1 O at 1.93 Å and 3 As at 2.45 to 2.52 Å.", "r²SCAN": 1.21, "HSE06": 1.22, "PBEsol": 1.1}, {"member": "O_As(-1)", "note": "The Al is on or near a site of its own, 2.0 Å from the nearest part of the defect, and has 1 O at 1.98 Å, 3 As at 2.62 to 2.86 Å and 1 Al at 2.75 Å. Another Al's initial-state shift in r²SCAN is the other way, -0.76 eV against this one's +0.10.", "r²SCAN": 0.04, "HSE06": 0.12, "PBEsol": 0.07}, {"member": "S_As(+1)", "note": "The Al is on or near a site of its own, 2.5 Å from the nearest part of the defect, and has 3 As at 2.44 Å and 1 S at 2.47 Å.", "r²SCAN": 0.9, "HSE06": 0.91, "PBEsol": 0.83}, {"member": "Se_As(+1)", "note": "The Al is on or near a site of its own, 2.6 Å from the nearest part of the defect, and has 3 As at 2.44 Å and 1 Se at 2.55 Å.", "r²SCAN": 0.78, "HSE06": 0.79, "PBEsol": 0.71}, {"member": "Te_As(+1)", "note": "The Al is on or near a site of its own, 2.7 Å from the nearest part of the defect, and has 3 As at 2.43 Å and 1 Te at 2.69 Å.", "r²SCAN": 0.57, "HSE06": 0.58, "PBEsol": 0.53}], "agreement": {"margin": 0.1, "all methods": {"on_each_member's_sign": {"agree": 5, "disagree": 0, "too_close_to_tell": 1}, "on_each_pair's_order": {"agree": 15, "disagree": 0}}, "HSE06 against r²SCAN": {"on_each_member's_sign": {"agree": 5, "disagree": 0, "too_close_to_tell": 1}, "on_each_pair's_order": {"agree": 15, "disagree": 0}, "mean_difference": 0.0217, "mean_absolute_difference_as_percent_of_the_mean_size": 3.4, "mean_absolute_difference_in_changes_between_members_as_percent_of_their_mean_size": 3.4}, "PBEsol against r²SCAN": {"on_each_member's_sign": {"agree": 5, "disagree": 0, "too_close_to_tell": 1}, "on_each_pair's_order": {"agree": 15, "disagree": 0}, "mean_difference": -0.04, "mean_absolute_difference_as_percent_of_the_mean_size": 9.0, "mean_absolute_difference_in_changes_between_members_as_percent_of_their_mean_size": 9.8}}}, {"quantity": "the As 3d shift of any As that is bonded to H, or else of the defect's own As, or else of the one whose bonds it changes most, or if our count of bonds finds none, of the one within 5.5 Å that has the largest initial-state shift, against its own site in the perfect crystal (or, if it's on none, the mean of the sites), in eV", "methods_and_checks": ["Each is a ΔSCF shift in VASP, with a whole core hole, on r²SCAN's structure in a cell of 216 sites, and is positive for a higher binding energy. A small v is a vacancy. This method missed its lab check: r²SCAN's shifts of hosts' atoms were a mean 56% off those measured for the same bonds at surfaces, at interfaces and in films, mostly too large at charged defects and too small at neutral ones, and its shifts of guests were 89% off. That of Si–H in silicon had the wrong sign, and no metal's line was checked. This PAW file for As freezes the shallow 3d shell that holds the hole, which can put its shifts off, above all beside O or F. With one k-point, atoms that should be alike beside a deep defect in silicon can differ in their places and shifts, and the most shifted of them is the one given. This host has shown the same error."], "members": [{"member": "C_As(-1)", "note": "The As is on or near a site of its own, 3.9 Å from the nearest part of the defect, and has 4 Al at 2.45 to 2.53 Å. It was chosen for its initial-state shift.", "r²SCAN": -0.36, "HSE06": -0.36, "PBEsol": -0.34}, {"member": "O_As(+1)", "note": "The As is on or near a site of its own, 4.6 Å from the nearest part of the defect, and has 4 Al at 2.39 to 2.49 Å. It was chosen for its initial-state shift.", "r²SCAN": 0.5, "HSE06": 0.5, "PBEsol": 0.46}, {"member": "O_As(-1)", "note": "The As is on or near a site of its own, 3.4 Å from the nearest part of the defect, and has 4 Al at 2.45 to 2.86 Å.", "r²SCAN": -0.61, "HSE06": -0.61, "PBEsol": -0.56}, {"member": "S_As(+1)", "note": "The As is on or near a site of its own, 4.0 Å from the nearest part of the defect, and has 4 Al at 2.44 to 2.48 Å. It was chosen for its initial-state shift.", "r²SCAN": 0.37, "HSE06": 0.37, "PBEsol": 0.34}, {"member": "Se_As(+1)", "note": "The As is on or near a site of its own, 4.0 Å from the nearest part of the defect, and has 4 Al at 2.44 to 2.47 Å. It was chosen for its initial-state shift.", "r²SCAN": 0.37, "HSE06": 0.36, "PBEsol": 0.34}, {"member": "Te_As(+1)", "note": "The As is on or near a site of its own, 4.1 Å from the nearest part of the defect, and has 4 Al at 2.43 to 2.46 Å. It was chosen for its initial-state shift.", "r²SCAN": 0.36, "HSE06": 0.35, "PBEsol": 0.33}], "agreement": {"margin": 0.1, "all methods": {"on_each_member's_sign": {"agree": 6, "disagree": 0}, "on_each_pair's_order": {"agree": 12, "disagree": 0, "too_close_to_tell": 3}}, "HSE06 against r²SCAN": {"on_each_member's_sign": {"agree": 6, "disagree": 0}, "on_each_pair's_order": {"agree": 12, "disagree": 0, "too_close_to_tell": 3}, "mean_difference": -0.00333, "mean_absolute_difference_as_percent_of_the_mean_size": 0.8, "mean_absolute_difference_in_changes_between_members_as_percent_of_their_mean_size": 1.0}, "PBEsol against r²SCAN": {"on_each_member's_sign": {"agree": 6, "disagree": 0}, "on_each_pair's_order": {"agree": 12, "disagree": 0, "too_close_to_tell": 3}, "mean_difference": -0.01, "mean_absolute_difference_as_percent_of_the_mean_size": 7.8, "mean_absolute_difference_in_changes_between_members_as_percent_of_their_mean_size": 7.7}}}]}